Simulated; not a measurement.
{"property": "segregation of a dopant, solute or vacancy to a planar fault", "host": "Cu", "host_structure": "fcc", "fault": "top of the slip by 1/2[1 -1 0] on (1 1 0)", "guest": "In on a site of Cu", "series": ["Guests on sites of Cu at the top of the slip by 1/2[1 -1 0] on (1 1 0) in fcc Cu"], "definition": "A segregation energy is that of the cell with the guest at a site, less that with it at the reference, 10.8 Å from the fault's middle. A negative one means that the fault binds the guest. The crystal has slipped by 0.50 of the vector, where its energy is highest, so a negative one lowers the barrier to slip.", "method": "r²SCAN, with plane waves and PAW, in a fixed periodic cell of 136 sites, in which the faults lie 22 Å apart and the guest 8.8 Å from its images. The learned potential PET-MAD, which knows no charge, relaxed 15 starts, with the guest or its neighbours pushed off each site. r²SCAN relaxed every atom, from each ideal site, keeping each start's symmetry, with each atomic plane's centre held sideways. The plane waves faded out smoothly about a cutoff of 450 eV, with Gaussian smearing of 0.2 eV, and energies are taken to zero width. It was relaxed on 4×4×1 k-points, and its energy is on 7×7×2. The DFT code's search for lower electronic states ran on each final structure, on the coarser mesh, and included magnetic ones. PBEsol and RPBE repeated the main sites as single points on r²SCAN's structures, at 360 and 360 eV. The structures were scaled by 0.997 for PBEsol and 1.027 for RPBE, which brings the pure host to that functional's own volume. There is no spin–orbit coupling, and no vibration or temperature. Neighbours are listed out to 3.08 Å, or to 1.22 times the nearest one's distance if that is more.", "known_errors": "These segregation energies haven't been checked against measurements. Wider or longer cells, or denser k-meshes, moved the energies of ten substitutional solutes in nonmagnetic elemental metals by 0.005 eV (5%) on average, and at most by 0.02. Larger cells weren't tried in compounds. A search with three times the starts and no symmetry changed one of 13 cases drawn at random, none of them an interstitial, by over 0.01 eV. That was Ni in TiN, by 0.06, which can leave its site in several directions. A metal's expansion is an estimate, corrected by the finer mesh's stress and a guessed stiffness, and can differ by 0.05 Å from its relaxed structure's.", "segregation_energy_on_the_site_nearest_the_fault's_middle_eV": {"r2SCAN": -0.148, "PBEsol": -0.156, "RPBE": -0.133}, "agreement": "The methods agree on the sign. They span 0.023, or 16% of their mean size.", "lowest_site_near_the_fault": {"height_ang": -1.9, "segregation_energy_eV": {"r2SCAN": -0.156, "PBEsol": -0.156, "RPBE": -0.133}}, "sites": [{"height_ang": -0.75, "segregation_energy_eV": {"r2SCAN": -0.148, "PBEsol": -0.156, "RPBE": -0.133}, "r2SCAN": {"without_the_guest": {"neighbours_ang": "2 Cu at 2.328, 1 Cu at 2.465, 4 Cu at 2.476, 2 Cu at 2.528, 2 Cu at 2.932", "bader_charge_e": -0.02}, "neighbours_ang": "2 Cu at 2.460, 4 Cu at 2.614, 3 Cu at 2.657, 2 Cu at 2.890", "move_off_the_site_ang": 0.12, "bader_charge_e": 0.44, "segregation_on_the_coarser_mesh_eV": -0.152}}, {"height_ang": -1.9, "segregation_energy_eV": {"r2SCAN": -0.156, "PBEsol": -0.156, "RPBE": -0.133}, "r2SCAN": {"without_the_guest": {"neighbours_ang": "4 Cu at 2.476, 2 Cu at 2.528, 4 Cu at 2.551, 1 Cu at 2.557, 2 Cu at 2.932", "bader_charge_e": 0.01}, "neighbours_ang": "4 Cu at 2.585, 2 Cu at 2.609, 4 Cu at 2.654, 1 Cu at 2.709, 2 Cu at 2.871", "move_off_the_site_ang": 0.09, "bader_charge_e": 0.44, "segregation_on_the_coarser_mesh_eV": -0.163}}, {"height_ang": -3.21, "segregation_energy_eV": {"r2SCAN": -0.023}, "r2SCAN": {"without_the_guest": {"neighbours_ang": "1 Cu at 2.465, 1 Cu at 2.514, 4 Cu at 2.520, 2 Cu at 2.528, 4 Cu at 2.551", "bader_charge_e": 0.0}, "neighbours_ang": "1 Cu at 2.592, 6 Cu at 2.610, 1 Cu at 2.622, 4 Cu at 2.627", "move_off_the_site_ang": 0.02, "bader_charge_e": 0.42, "segregation_on_the_coarser_mesh_eV": -0.027}}, {"height_ang": -9.52, "segregation_energy_eV": {"r2SCAN": -0.004}, "r2SCAN": {"without_the_guest": {"neighbours_ang": "12 Cu at 2.529", "bader_charge_e": 0.0}, "neighbours_ang": "8 Cu at 2.611, 2 Cu at 2.613, 2 Cu at 2.628", "move_off_the_site_ang": 0.0, "bader_charge_e": 0.42, "segregation_on_the_coarser_mesh_eV": -0.006}}, {"height_ang": 10.78, "role": "the reference", "stands_at_eV": 0.0, "r2SCAN": {"without_the_guest": {"neighbours_ang": "12 Cu at 2.529", "bader_charge_e": 0.0}, "neighbours_ang": "6 Cu at 2.611, 4 Cu at 2.613, 2 Cu at 2.625", "move_off_the_site_ang": 0.0, "bader_charge_e": 0.42}}], "relaxation_volume_at_the_reference_from_the_cell's_pressure_r2SCAN_ang3": 9.6, "clean_fault_r2SCAN": {"energy_mJ_per_m2": 772, "expansion_along_the_normal_ang": 0.07, "volume_for_each_site_ang3": 11.47}, "perfect_crystal_r2SCAN": {"space_group": "Fm-3m (225)", "unstrained_cell_to_which_the_indices_refer": {"a_ang": 3.576, "b_ang": 3.576, "c_ang": 3.576, "alpha": 90.0, "beta": 90.0, "gamma": 90.0}, "bulk_modulus_at_fixed_shape_and_sites_GPa": 162}, "structures_r2SCAN": {"about": "The atoms are those nearest the guest, in Å from it, with z along the fault's normal.", "cell_ang": [[5.057, -7.151, 0.0], [5.057, 7.151, 0.0], [0.0, -1.788, 21.56]], "at_a_height_of_-0.75_ang": ["In 0.000 0.000 0.000", "Cu 0.000 -1.908 1.553", "Cu 0.000 1.909 1.552", "Cu 1.311 1.807 -1.359", "Cu -1.311 1.807 -1.359", "Cu -1.312 -1.807 -1.360", "Cu 1.312 -1.807 -1.360", "Cu 0.000 -0.001 -2.656", "Cu 2.654 0.000 -0.151", "Cu -2.654 0.000 -0.151", "Cu 1.256 0.001 2.603", "Cu -1.256 0.001 2.603", "Cu -2.489 -1.784 1.376", "Cu 2.489 -1.784 1.376", "Cu 2.489 1.785 1.376", "Cu -2.489 1.785 1.376", "Cu 0.000 -3.514 -0.148", "Cu 0.000 3.516 -0.150", "Cu 2.544 0.001 -2.617", "Cu -2.544 0.001 -2.617", "Cu 0.000 1.809 3.934", "Cu 0.000 -1.808 3.935", "Cu 2.527 3.576 -0.126", "Cu -2.527 3.576 -0.126", "Cu 3.815 1.823 -1.303", "Cu -3.815 1.823 -1.303", "Cu 0.000 3.561 -2.630", "Cu 0.000 -3.562 -2.629", "Cu 1.267 1.786 -3.879", "Cu -1.268 -1.786 -3.879"], "at_the_reference": ["In 0.000 0.000 0.000", "Cu 2.608 0.000 0.000", "Cu -2.608 0.000 0.000", "Cu 1.303 -1.841 1.318", "Cu 1.303 1.841 -1.318", "Cu -1.303 -1.841 1.318", "Cu -1.303 1.841 -1.318", "Cu 1.303 -1.841 -1.319", "Cu 1.303 1.841 1.319", "Cu -1.303 -1.841 -1.319", "Cu -1.303 1.841 1.319", "Cu 0.000 0.000 -2.625", "Cu 0.000 0.000 2.625", "Cu 0.000 3.562 -0.001", "Cu 0.000 -3.562 0.001", "Cu 2.532 0.001 -2.541", "Cu 2.532 -0.001 2.541", "Cu -2.532 0.001 -2.541", "Cu -2.532 -0.001 2.541", "Cu -2.528 -3.576 0.000", "Cu -2.528 3.576 0.000", "Cu 3.805 -1.805 1.273", "Cu 3.805 1.805 -1.273", "Cu -3.805 -1.805 1.273", "Cu -3.805 1.805 -1.273", "Cu 0.000 -3.581 2.562", "Cu 0.000 3.581 -2.562", "Cu 0.000 3.582 2.560", "Cu 0.000 -3.582 -2.560", "Cu 1.265 -1.791 3.834"]}, "run_times": ["r²SCAN relaxation of the perfect crystal, in the DFT code (1 atoms): 12 s on 8 vCPUs (AMD EPYC).", "r²SCAN single points of the perfect crystal, in the DFT code (17 atoms): 338 s on 8 vCPUs (AMD EPYC).", "r²SCAN relaxations and single points along a slip, in the DFT code (17 atoms): 1,095 s on 16 vCPUs (AMD EPYC).", "a search of a guest's sites and forms on the learned potential PET-MAD (136 atoms): 36 s on 16 vCPUs (Intel Xeon).", "r²SCAN runs of the wide cell without a guest, in the DFT code, 2 runs (136 atoms): 306 to 1,100 s each on 16 vCPUs (Intel Xeon, Intel Xeon 6975P-C).", "r²SCAN relaxation and single point of a guest at one site, in the DFT code, 5 runs (136 atoms): 1,580 to 4,967 s each on 16 vCPUs (AMD EPYC 9755, Intel Xeon, Intel Xeon 6975P-C).", "PBEsol search for the perfect crystal's volume, in the DFT code (1 atoms): 4 s on 8 vCPUs (AMD EPYC).", "PBEsol single points on r²SCAN's structures, in the DFT code, 3 runs (136 atoms): 847 to 2,544 s each on 16 vCPUs (Intel Xeon).", "RPBE search for the perfect crystal's volume, in the DFT code (1 atoms): 6 s on 8 vCPUs (AMD EPYC).", "RPBE single points on r²SCAN's structures, in the DFT code, 3 runs (136 atoms): 490 to 741 s each on 16 vCPUs (Intel Xeon, Intel Xeon 6975P-C)."]}